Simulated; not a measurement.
{"series": "Two layers of GaS, parallel", "what_changes": "the vertical field", "about": "These values are gathered from the members' own records, and the series may have further members that aren't given here. A pair of members is compared in the methods that have both. The methods disagree on it if two put it in opposite orders, each by more than any stated margin, and it's otherwise too close to tell if one is within that margin. Signs are counted likewise. A percentage is null where the mean size is within the margin. Agreement between methods doesn't show that they're right.", "quantities": [{"quantity": "the gap in the first hollow (AbbA BccB), in eV", "methods_and_checks": ["Plane-wave PAW DFT in VASP, for free-standing layers with static nuclei, each in its method's own structure. Any values in HSE06 or the RPA are instead single points on the r²SCAN+rVV10 structures. Each layer's type of structure is assumed, and it may never have been made in that form. A stacking's letters are its planes' sites from the bottom, with capitals for the anions and a space between layers. A step is the electrostatic potential in the vacuum above less that below. The response to a field wasn't checked against measurements. The atoms are held."], "members": [{"member": "−2 V/nm", "r²SCAN+rVV10": 2.243, "LDA": 1.882, "HSE06": 2.709}, {"member": "−1 V/nm", "r²SCAN+rVV10": 2.337, "LDA": 1.94}, {"member": "−0.4 V/nm", "r²SCAN+rVV10": 2.373, "LDA": 1.958}, {"member": "0 V/nm", "r²SCAN+rVV10": 2.38, "LDA": 1.958, "HSE06": 2.857}, {"member": "+0.4 V/nm", "r²SCAN+rVV10": 2.37, "LDA": 1.95}, {"member": "+1 V/nm", "r²SCAN+rVV10": 2.333, "LDA": 1.926}, {"member": "+2 V/nm", "r²SCAN+rVV10": 2.24, "LDA": 1.863, "HSE06": 2.709}], "agreement": {"margin": 0.003, "all methods": {"on_each_member's_sign": {"agree": 7, "disagree": 0}, "on_each_pair's_order": {"agree": 18, "disagree": 0, "too_close_to_tell": 3}}, "LDA against r²SCAN+rVV10": {"on_each_member's_sign": {"agree": 7, "disagree": 0}, "on_each_pair's_order": {"agree": 18, "disagree": 0, "too_close_to_tell": 3}, "mean_absolute_difference_as_percent_of_the_mean_size": 17.2, "mean_absolute_difference_in_changes_between_members_as_percent_of_their_mean_size": 40.0}, "HSE06 against r²SCAN+rVV10": {"on_each_member's_sign": {"agree": 3, "disagree": 0}, "on_each_pair's_order": {"disagree": 0}, "mean_difference": 0.471, "mean_absolute_difference_as_percent_of_the_mean_size": 20.6, "mean_absolute_difference_in_changes_between_members_as_percent_of_their_mean_size": 7.9}}}, {"quantity": "the energy of the bridge over the first hollow (AbbA BccB), in meV per cell"}]}